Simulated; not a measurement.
{"material": "I-42d CuAlSe₂(101) on I-42d CuBS₂(101)", "family": "junctions of semiconductors and insulators", "design": {"substrate": "CuBS2", "film": "CuAlSe2", "fit": 1}, "method": "One abrupt interface between two stoichiometric slabs in vacuum, at 0 K, with the film strained to the substrate. Indices are on the axes of each space group's standard setting. Each crystal was relaxed beforehand in r²SCAN+rVV10 in VASP. The learned potential PET-MAD ranked its faces and endings, and with D3 chose the arrangement, and but for magnetic metals and some other magnets set the film's thinning and inner displacements and each slab's far face, which DFT holds as they are. r²SCAN+rVV10 in our DFT code (PAW, 480 eV, dipole correction) relaxed up to 6 Å on each side of the interface, and the same atoms of each slab alone, for up to three pairs of endings. The values are those of the pair with the highest work of separation less the cost of its two cuts, which is the potential's less what the bare slabs gain in DFT. Band edges are those of the unstrained bulk crystals in HSE06, plus any spin–orbit shift from r²SCAN in VASP, lined up by the atoms' potentials in each slab's middle, and followed to the interface along any field there.", "check_against_measurements": {"summary": "The valence offsets were compared with published measurements on 103 pairs, whatever face was measured, and the conduction offsets on 40, many of them derived from measured gaps. They were 0.91 and 0.93 eV off (root mean square). Half of the valence offsets were within 0.38 eV, but 19 missed by over 1 eV, and the worst by 3.9 eV. Sorted afterwards, those with a face that is said to be made neutral by a partly filled plane, or with a warning of a field, did no better than predicting no change, and those with a gap of over 6 eV were about 1.2 eV off. The work and the dipole are unchecked. About a fifth of the library was added after this comparison: most of its magnets, ordered alloys and semimetals, every crystal of over 24 atoms, and those with Pr, Nd or a noble gas.", "properties": {"valence offset": {"bar": "missed, with a mean error in a change of 0.92 eV, against a bar of 0.35 and 1.76 for predicting no change", "least_change_taken_as_resolved": "0.95 eV"}, "conduction offset": {"bar": "missed, with a mean error in a change of 0.70 eV, against a bar of 0.35 and 1.42 for predicting no change", "least_change_taken_as_resolved": "0.95 eV"}}}, "known_limit": "Our DFT code often warns that a k-mesh, which is shifted off Γ, lacks the crystal's symmetry. For 107 bulk crystals with that warning, the HSE06 gaps were within 0.1 eV of VASP's. Its effect on the slabs is untested.", "warnings": ["Nothing tests how far the two crystals would react in time, or whether this interface could be grown. Other faces, endings or oxygen contents can give very different values."], "caution": "Some of these results are doubtful; see the notes after them.", "substrate": {"formula": "CuBS2", "space_group": "I-42d", "lattice_lengths_A": [4.974, 4.974, 9.012], "face": "(101)", "cells_in_the_ending": 1, "outer_planes_before_relaxing": "Cu, S at 0.5 Å, Cu at 1.1 Å, S at 1.9 Å", "on_the_relaxed_bare_face": "each element's outermost atom lies at a depth of 0.0 Å for S, 0.1 Å for Cu and 1.8 Å for B", "hse06_gap_eV": 2.74, "r2scan_rvv10_gap_without_spin_orbit_coupling_eV": 1.91, "spin_orbit_coupling_included": true, "bare_ionisation_energy_eV": 5.6, "bare_electron_affinity_eV": 2.87}, "film": {"formula": "CuAlSe2", "space_group": "I-42d", "lattice_lengths_A": [5.575, 5.575, 11.013], "face": "(101)", "cells_in_the_ending": 1, "outer_planes_before_relaxing": "Se, Al at 0.6 Å, Se at 1.2 Å, Al at 1.9 Å", "on_the_relaxed_bare_face": "each element's outermost atom lies at a depth of 0.0 Å for Se, 1.3 Å for Al and 3.0 Å for Cu", "note": "The lattice lengths are the unstrained crystal's, and the bare levels the strained film's.", "hse06_gap_eV": 2.31, "r2scan_rvv10_gap_without_spin_orbit_coupling_eV": 1.52, "spin_orbit_coupling_included": true, "bare_ionisation_energy_eV": 6.03, "bare_electron_affinity_eV": 3.72}, "fit": "3 cells of CuAlSe₂(101) on 4 of CuBS₂(101), with [010] along [11-1], in 102.4 Å² and 280 atoms; the film is strained by +2.5% and −3.2% in the plane and +0.0% along its normal", "values": {"valence_offset_eV": 0.11, "conduction_offset_eV": -0.32, "work_of_separation_J_per_m2": 0.73, "shortest_distance_across_A": 2.33, "interface_dipole_eV": 0.54, "alignment": "between types I and II, as the two valence edges are nearly level"}, "standard_errors": {}, "definitions": {"valence_offset_eV": "The film's valence edge less the substrate's.", "conduction_offset_eV": "The film's conduction edge less the substrate's.", "work_of_separation_J_per_m2": "The energy to part the interface into two relaxed slabs, with the film still strained.", "shortest_distance_across_A": "The shortest distance between an atom of the substrate and one of the film.", "interface_dipole_eV": "How far joining raises the film's levels against the substrate's, from where a common vacuum level puts them."}, "search": ["the learned potential PET-MAD, with D3's dispersion, relaxed 64 placings of 4 pairs of endings, and has a work of separation of 0.77 J/m² for this one", "CuBS₂ ends, before relaxing and in one cell of its face, in Cu, S at 0.5 Å, Cu at 1.1 Å, S at 1.9 Å", "CuAlSe₂ ends, before relaxing and in one cell of its face, in Se, Al at 0.6 Å, Se at 1.2 Å, Al at 1.9 Å"], "other_endings": ["in the same DFT with CuAlSe₂ ending in Cu, Se at 0.6 Å, Cu at 1.2 Å, Se at 1.9 Å, which ranks 0.04 J/m² behind: valence offset −0.35 eV, conduction offset −0.78 eV, dipole −0.12 eV and work of separation 0.69 J/m², with a bare ionisation energy of 5.84 eV for CuAlSe₂ and Cu–S nearest across (its joined cell's furthest atom, of Cu, moved 1.50 Å; less sure, for a rearranged joined cell)", "in the same DFT with CuBS₂ ending in S, B at 0.3 Å, S at 0.9 Å, B at 1.4 Å and CuAlSe₂ ending in Cu, Se at 0.6 Å, Cu at 1.2 Å, Se at 1.9 Å, which ranks 0.45 J/m² behind: valence offset +0.97 eV, conduction offset +0.54 eV, dipole +0.42 eV and work of separation 0.27 J/m², with a bare ionisation energy of 6.38 eV for CuBS₂, a bare ionisation energy of 5.84 eV for CuAlSe₂ and Cu–S nearest across (its joined cell's furthest atom, of Cu, moved 1.05 Å)"], "bonding": "shortest distance across 2.33 Å (Al–S, the film's atom first); contacts within 1.17 times their covalent radii and 0.7 Å of both atoms' shortest: Al–S 2.0 per nm² at 2.33–2.37 Å, Se–Cu 6.8 per nm² at 2.38–2.85 Å, Al–Cu 2.9 per nm² at 2.58–2.94 Å", "structure": {"cell_A": [[-2.487, 5.147, 0.0], [-14.923, -10.294, 0.0], [0.0, 0.0, 60.48]], "symbols": "S B S B S Cu S Cu S B S B S Cu S Cu S B S B S Cu S Cu S B S B S Cu S Cu S B S B S Cu S Cu S B S B S Cu S Cu S B S B S Cu S Cu S B S B S Cu S Cu S B S B S Cu S Cu S B S B S Cu S Cu S B S B S Cu S Cu S B S B S Cu S Cu S B S B S Cu S Cu S B S B S Cu S Cu S B S B S Cu S Cu S B S B S Cu S Cu S B S B S Cu S Cu S B S B S Cu S Cu S B S B S Cu S Cu S B S B S Cu S Cu Cu Se Cu Se Al Se Al Se Cu Se Cu Se Al Se Al Se Cu Se Cu Se Al Se Al Se Cu Se Cu Se Al Se Al Se Cu Se Cu Se Al Se Al Se Cu Se Cu Se Al Se Al Se Cu Se Cu Se Al Se Al Se Cu Se Cu Se Al Se Al Se Cu Se Cu Se Al Se Al Se Cu Se Cu Se Al Se Al Se Cu Se Cu Se Al Se Al Se Cu Se Cu Se Al Se Al Se Cu Se Cu Se Al Se Al Se Cu Se Cu Se Al Se Al Se Cu Se Cu Se Al Se Al Se", "substrate_atoms": 160, "positions_from_the_learned_potential_A": [[-6.25, -2.0, 7.32], [-7.19, -0.64, 8.14], [-8.97, -4.08, 7.95], [-9.97, -2.59, 8.63], [-8.78, -0.99, 8.97], [-7.52, -4.42, 9.7], [-10.92, -2.91, 10.29], [-7.45, -1.29, 10.78], [-8.71, -4.72, 11.59], [-9.95, -3.27, 11.91], [-8.97, -1.68, 12.45], [-9.95, -0.09, 12.99], [-11.19, -3.78, 13.31], [-7.46, -2.06, 14.08], [-5.96, -0.48, 14.63], [-9.95, -4.04, 15.17], [-8.71, -2.32, 15.94], [-9.95, -0.86, 16.26], [-11.46, -4.42, 16.8], [-7.46, -2.84, 17.35], [-6.22, -1.37, 17.66], [-9.95, -4.81, 18.44], [-8.44, -3.22, 18.98], [-9.95, -1.63, 19.52], [-11.19, -5.07, 20.3], [-7.46, -3.61, 20.61], [-6.48, -2.02, 21.16], [-7.46, -0.43, 21.7], [-8.71, -4.12, 22.02], [-9.95, -2.4, 22.79], [-8.46, -0.8, 23.28], [-7.44, -4.37, 23.83], [-11.23, -2.74, 24.55], [-7.48, -1.15, 24.88], [-8.93, -4.82, 25.41], [-9.93, -3.18, 25.88], [-8.75, -1.68, 26.19], [-12.12, -5.1, 27.09], [-10.45, -3.53, 27.63], [-8.19, -2.95, 28.11], [-3.76, 3.15, 7.32], [-2.22, -0.64, 8.14], [-6.48, 1.06, 7.95], [-5.0, -2.59, 8.63], [-3.81, -0.99, 8.97], [-5.04, 0.73, 9.7], [-5.95, -2.91, 10.29], [-2.48, -1.29, 10.78], [-6.22, 0.42, 11.59], [-4.98, -3.27, 11.91], [-3.99, -1.68, 12.45], [-4.97, -0.09, 12.99], [-6.22, -3.78, 13.31], [-4.97, 3.08, 14.08], [-0.98, -0.48, 14.63], [-7.46, 1.11, 15.17], [-3.73, -2.32, 15.94], [-4.97, -0.86, 16.26], [-6.48, -4.42, 16.8], [-4.97, 2.31, 17.35], [-3.73, 3.77, 17.66], [-7.46, 0.34, 18.44], [-5.96, 1.93, 18.98], [-4.97, -1.63, 19.52], [-8.71, 0.08, 20.3], [-4.97, 1.54, 20.61], [-3.99, 3.13, 21.16], [-2.49, -0.43, 21.7], [-6.22, 1.03, 22.02], [-4.97, -2.4, 22.79], [-3.47, -0.78, 23.34], [-5.01, 0.8, 23.92], [-6.27, -2.6, 24.54], [-2.51, -1.17, 24.99], [-6.61, 0.45, 25.5], [-5.16, -3.07, 26.0], [-3.81, -1.67, 26.33], [-7.29, -4.92, 26.93], [-5.96, -3.27, 27.66], [-2.65, -1.72, 28.25], [-13.71, -7.15, 7.32], [-14.65, -5.79, 8.14], [-1.51, 1.06, 7.95], [-2.51, 2.56, 8.63], [-16.24, -6.14, 8.97], [-14.99, -9.57, 9.7], [-3.46, 2.24, 10.29], [-14.92, -6.44, 10.78], [-1.25, 0.42, 11.59], [-2.49, 1.87, 11.91], [-16.43, -6.83, 12.45], [-2.49, 5.06, 12.99], [-3.73, 1.37, 13.31], [-14.92, -7.21, 14.08], [-13.42, -5.62, 14.63], [-2.49, 1.11, 15.17], [-16.17, -7.47, 15.94], [-2.49, 4.28, 16.26], [-3.99, 0.72, 16.8], [-14.92, -7.98, 17.35], [-13.68, -6.52, 17.66], [-2.49, 0.34, 18.44], [-0.98, 1.93, 18.98], [-2.49, 3.51, 19.52], [-3.73, 0.08, 20.3], [-14.92, -8.75, 20.61], [-13.94, -7.17, 21.16], [-14.92, -5.58, 21.7], [-1.24, 1.03, 22.02], [-2.49, 2.74, 22.79], [-15.87, -5.98, 23.41], [-14.94, -9.53, 23.93], [-3.75, 2.52, 24.67], [-14.89, -6.41, 25.08], [-1.56, 0.42, 25.61], [-2.6, 1.98, 26.12], [-16.22, -6.9, 26.5], [-4.94, 0.14, 26.83], [-3.74, 1.71, 27.76], [-15.11, -7.66, 28.27], [-11.22, -2.0, 7.32], [-9.68, -5.79, 8.14], [-13.94, -4.08, 7.95], [-12.46, -7.73, 8.63], [-11.27, -6.14, 8.97], [-12.5, -4.42, 9.7], [-13.41, -8.05, 10.29], [-9.94, -6.44, 10.78], [-13.68, -4.72, 11.59], [-12.44, -8.42, 11.91], [-11.46, -6.83, 12.45], [-12.44, -5.24, 12.99], [-13.68, -8.93, 13.31], [-12.44, -2.06, 14.08], [-8.44, -5.62, 14.63], [-14.92, -4.04, 15.17], [-11.19, -7.47, 15.94], [-12.44, -6.01, 16.26], [-13.94, -9.57, 16.8], [-12.44, -2.84, 17.35], [-11.19, -1.37, 17.66], [-14.92, -4.81, 18.44], [-13.42, -3.22, 18.98], [-12.44, -6.78, 19.52], [-16.17, -5.07, 20.3], [-12.44, -3.61, 20.61], [-11.46, -2.02, 21.16], [-9.95, -5.58, 21.7], [-13.68, -4.12, 22.02], [-12.44, -7.55, 22.79], [-10.94, -5.99, 23.35], [-12.52, -4.47, 23.91], [-13.63, -7.86, 24.77], [-9.91, -6.41, 24.94], [-13.88, -4.85, 25.67], [-12.36, -8.38, 26.17], [-11.06, -6.95, 26.46], [-14.88, -10.21, 27.19], [-13.22, -8.74, 27.89], [-12.15, -2.24, 28.15], [-11.1, -3.28, 52.37], [-15.86, -4.24, 53.16], [-12.89, -7.54, 51.82], [-12.94, -2.3, 51.51], [-15.96, -5.34, 51.07], [-13.72, -5.91, 50.34], [-12.62, -3.87, 49.72], [-14.52, -9.55, 49.1], [-13.52, -7.44, 48.49], [-13.75, -2.87, 47.86], [-10.3, -5.9, 47.23], [-14.67, -6.46, 46.6], [-13.69, -4.37, 45.99], [-11.44, -4.88, 45.37], [-14.57, -7.97, 44.74], [-12.32, -8.5, 44.13], [-11.32, -6.4, 43.5], [-15.7, -6.97, 42.88], [-14.73, -4.85, 42.25], [-12.47, -5.41, 41.63], [-11.49, -3.32, 41.02], [-13.39, -8.98, 40.39], [-12.37, -6.92, 39.77], [-12.61, -2.3, 39.16], [-15.76, -5.35, 38.53], [-13.5, -5.92, 37.91], [-12.53, -3.8, 37.28], [-14.42, -9.5, 36.65], [-13.44, -7.42, 36.04], [-13.68, -2.78, 35.42], [-10.17, -5.87, 34.79], [-14.55, -6.36, 34.21], [-13.57, -4.26, 33.52], [-11.29, -4.76, 32.99], [-14.53, -7.84, 32.33], [-12.29, -8.35, 31.72], [-11.32, -6.25, 31.14], [-15.56, -6.77, 30.43], [-14.72, -4.6, 29.78], [-12.5, -5.13, 29.45], [-6.95, 1.87, 52.37], [-9.23, -4.24, 53.16], [-8.74, -2.39, 51.82], [-6.31, -2.3, 51.51], [-9.33, -5.34, 51.07], [-9.57, -0.77, 50.34], [-5.98, -3.87, 49.72], [-10.38, -4.4, 49.1], [-9.37, -2.29, 48.49], [-7.12, -2.87, 47.86], [-6.15, -0.76, 47.23], [-10.53, -1.31, 46.6], [-7.06, -4.37, 45.99], [-7.3, 0.27, 45.37], [-10.42, -2.82, 44.74], [-8.18, -3.35, 44.13], [-7.18, -1.25, 43.5], [-11.55, -1.82, 42.88], [-8.1, -4.85, 42.25], [-8.33, -0.26, 41.63], [-4.86, -3.32, 41.02], [-9.24, -3.83, 40.39], [-8.22, -1.77, 39.77], [-5.98, -2.3, 39.16], [-9.12, -5.35, 38.53], [-9.35, -0.77, 37.91], [-5.9, -3.8, 37.28], [-10.27, -4.36, 36.65], [-9.29, -2.27, 36.04], [-7.04, -2.78, 35.42], [-6.02, -0.72, 34.79], [-10.41, -1.32, 34.16], [-6.83, -4.42, 33.64], [-7.05, 0.3, 32.92], [-10.23, -2.73, 32.11], [-7.91, -3.4, 31.78], [-6.83, -1.34, 31.17], [-11.59, -1.56, 30.38], [-7.73, -4.79, 29.79], [-8.13, -0.75, 29.36], [-15.24, -8.42, 52.37], [-5.09, 0.9, 53.16], [-4.6, 2.75, 51.82], [-2.16, 2.84, 51.51], [-5.18, -0.19, 51.07], [-2.94, -0.77, 50.34], [-1.84, 1.27, 49.72], [-6.23, 0.75, 49.1], [-5.23, 2.85, 48.49], [-2.97, 2.28, 47.86], [-16.93, -5.9, 47.23], [-3.89, -1.31, 46.6], [-2.91, 0.77, 45.99], [-0.66, 0.27, 45.37], [-6.28, 2.33, 44.74], [-4.03, 1.8, 44.13], [-3.03, 3.89, 43.5], [-4.92, -1.82, 42.88], [-3.96, 0.29, 42.25], [-1.69, -0.26, 41.63], [-15.63, -8.47, 41.02], [-5.1, 1.32, 40.39], [-4.08, 3.38, 39.77], [-1.83, 2.85, 39.16], [-4.98, -0.2, 38.53], [-2.72, -0.77, 37.91], [-1.76, 1.34, 37.28], [-6.13, 0.79, 36.65], [-5.15, 2.87, 36.04], [-2.9, 2.37, 35.42], [-16.8, -5.87, 34.79], [-3.77, -1.26, 34.19], [-2.79, 0.84, 33.55], [-0.51, 0.3, 32.96], [-6.14, 2.47, 32.23], [-3.88, 1.84, 31.65], [-2.85, 3.9, 31.15], [-4.58, -1.62, 30.29], [-3.52, 0.47, 29.71], [-1.26, -0.07, 29.31]], "relaxed_positions_A": [[-6.25, -2.0, 7.32], [-7.19, -0.64, 8.14], [-8.97, -4.08, 7.95], [-9.97, -2.59, 8.63], [-8.78, -0.99, 8.97], [-7.52, -4.42, 9.7], [-10.92, -2.91, 10.29], [-7.45, -1.29, 10.78], [-8.71, -4.72, 11.59], [-9.95, -3.27, 11.91], [-8.97, -1.68, 12.45], [-9.95, -0.09, 12.99], [-11.19, -3.78, 13.31], [-7.46, -2.06, 14.08], [-5.96, -0.48, 14.63], [-9.95, -4.04, 15.17], [-8.71, -2.32, 15.94], [-9.95, -0.86, 16.26], [-11.46, -4.42, 16.8], [-7.46, -2.84, 17.35], [-6.22, -1.37, 17.66], [-9.95, -4.81, 18.44], [-8.44, -3.22, 18.98], [-9.95, -1.63, 19.52], [-11.19, -5.07, 20.3], [-7.46, -3.61, 20.61], [-6.48, -2.02, 21.16], [-7.46, -0.43, 21.7], [-8.71, -4.12, 22.02], [-9.95, -2.4, 22.79], [-8.47, -0.8, 23.27], [-7.45, -4.37, 23.84], [-11.22, -2.75, 24.56], [-7.48, -1.16, 24.87], [-8.92, -4.83, 25.42], [-9.92, -3.19, 25.88], [-8.73, -1.71, 26.19], [-12.15, -5.12, 27.1], [-10.42, -3.54, 27.64], [-8.17, -2.94, 28.11], [-3.76, 3.15, 7.32], [-2.22, -0.64, 8.14], [-6.48, 1.06, 7.95], [-5.0, -2.59, 8.63], [-3.81, -0.99, 8.97], [-5.04, 0.73, 9.7], [-5.95, -2.91, 10.29], [-2.48, -1.29, 10.78], [-6.22, 0.42, 11.59], [-4.98, -3.27, 11.91], [-3.99, -1.68, 12.45], [-4.97, -0.09, 12.99], [-6.22, -3.78, 13.31], [-4.97, 3.08, 14.08], [-0.98, -0.48, 14.63], [-7.46, 1.11, 15.17], [-3.73, -2.32, 15.94], [-4.97, -0.86, 16.26], [-6.48, -4.42, 16.8], [-4.97, 2.31, 17.35], [-3.73, 3.77, 17.66], [-7.46, 0.34, 18.44], [-5.96, 1.93, 18.98], [-4.97, -1.63, 19.52], [-8.71, 0.08, 20.3], [-4.97, 1.54, 20.61], [-3.99, 3.13, 21.16], [-2.49, -0.43, 21.7], [-6.22, 1.03, 22.02], [-4.97, -2.4, 22.79], [-3.48, -0.79, 23.34], [-5.01, 0.8, 23.92], [-6.27, -2.6, 24.53], [-2.51, -1.18, 24.99], [-6.61, 0.45, 25.49], [-5.19, -3.08, 26.0], [-3.81, -1.68, 26.33], [-7.29, -4.97, 26.95], [-5.96, -3.28, 27.67], [-2.62, -1.72, 28.23], [-13.71, -7.15, 7.32], [-14.65, -5.79, 8.14], [-1.51, 1.06, 7.95], [-2.51, 2.56, 8.63], [-16.24, -6.14, 8.97], [-14.99, -9.57, 9.7], [-3.46, 2.24, 10.29], [-14.92, -6.44, 10.78], [-1.25, 0.42, 11.59], [-2.49, 1.87, 11.91], [-16.43, -6.83, 12.45], [-2.49, 5.06, 12.99], [-3.73, 1.37, 13.31], [-14.92, -7.21, 14.08], [-13.42, -5.62, 14.63], [-2.49, 1.11, 15.17], [-16.17, -7.47, 15.94], [-2.49, 4.28, 16.26], [-3.99, 0.72, 16.8], [-14.92, -7.98, 17.35], [-13.68, -6.52, 17.66], [-2.49, 0.34, 18.44], [-0.98, 1.93, 18.98], [-2.49, 3.51, 19.52], [-3.73, 0.08, 20.3], [-14.92, -8.75, 20.61], [-13.94, -7.17, 21.16], [-14.92, -5.58, 21.7], [-1.24, 1.03, 22.02], [-2.49, 2.74, 22.79], [-15.88, -5.98, 23.41], [-14.94, -9.54, 23.94], [-3.75, 2.52, 24.66], [-14.9, -6.41, 25.08], [-1.56, 0.41, 25.61], [-2.61, 1.97, 26.11], [-16.23, -6.91, 26.5], [-4.98, 0.11, 26.85], [-3.75, 1.68, 27.76], [-15.12, -7.67, 28.27], [-11.22, -2.0, 7.32], [-9.68, -5.79, 8.14], [-13.94, -4.08, 7.95], [-12.46, -7.73, 8.63], [-11.27, -6.14, 8.97], [-12.5, -4.42, 9.7], [-13.41, -8.05, 10.29], [-9.94, -6.44, 10.78], [-13.68, -4.72, 11.59], [-12.44, -8.42, 11.91], [-11.46, -6.83, 12.45], [-12.44, -5.24, 12.99], [-13.68, -8.93, 13.31], [-12.44, -2.06, 14.08], [-8.44, -5.62, 14.63], [-14.92, -4.04, 15.17], [-11.19, -7.47, 15.94], [-12.44, -6.01, 16.26], [-13.94, -9.57, 16.8], [-12.44, -2.84, 17.35], [-11.19, -1.37, 17.66], [-14.92, -4.81, 18.44], [-13.42, -3.22, 18.98], [-12.44, -6.78, 19.52], [-16.17, -5.07, 20.3], [-12.44, -3.61, 20.61], [-11.46, -2.02, 21.16], [-9.95, -5.58, 21.7], [-13.68, -4.12, 22.02], [-12.44, -7.55, 22.79], [-10.94, -5.99, 23.35], [-12.51, -4.47, 23.91], [-13.63, -7.86, 24.76], [-9.91, -6.42, 24.94], [-13.88, -4.85, 25.66], [-12.37, -8.39, 26.18], [-11.06, -6.95, 26.46], [-14.9, -10.22, 27.19], [-13.23, -8.76, 27.9], [-12.13, -2.25, 28.13], [-11.09, -3.26, 52.4], [-15.86, -4.23, 53.18], [-12.88, -7.52, 51.84], [-12.94, -2.29, 51.53], [-15.96, -5.32, 51.1], [-13.71, -5.9, 50.37], [-12.61, -3.86, 49.75], [-14.52, -9.53, 49.12], [-13.52, -7.43, 48.52], [-13.75, -2.86, 47.88], [-10.3, -5.89, 47.25], [-14.67, -6.44, 46.63], [-13.69, -4.36, 46.02], [-11.44, -4.87, 45.4], [-14.56, -7.95, 44.77], [-12.32, -8.48, 44.16], [-11.32, -6.38, 43.53], [-15.7, -6.95, 42.91], [-14.73, -4.84, 42.28], [-12.47, -5.39, 41.66], [-11.49, -3.31, 41.05], [-13.39, -8.96, 40.42], [-12.37, -6.9, 39.8], [-12.61, -2.28, 39.19], [-15.75, -5.33, 38.55], [-13.5, -5.9, 37.93], [-12.53, -3.79, 37.3], [-14.42, -9.49, 36.68], [-13.43, -7.4, 36.07], [-13.67, -2.77, 35.45], [-10.17, -5.85, 34.82], [-14.55, -6.35, 34.22], [-13.57, -4.25, 33.55], [-11.29, -4.75, 33.0], [-14.53, -7.82, 32.33], [-12.28, -8.34, 31.75], [-11.32, -6.23, 31.15], [-15.56, -6.76, 30.43], [-14.71, -4.58, 29.81], [-12.5, -5.12, 29.45], [-6.95, 1.89, 52.4], [-9.23, -4.23, 53.18], [-8.74, -2.38, 51.84], [-6.31, -2.29, 51.53], [-9.33, -5.32, 51.1], [-9.57, -0.75, 50.37], [-5.98, -3.86, 49.75], [-10.38, -4.38, 49.12], [-9.37, -2.28, 48.52], [-7.12, -2.86, 47.88], [-6.15, -0.74, 47.25], [-10.52, -1.29, 46.63], [-7.05, -4.36, 46.02], [-7.29, 0.28, 45.4], [-10.42, -2.8, 44.77], [-8.17, -3.33, 44.16], [-7.18, -1.24, 43.53], [-11.55, -1.81, 42.91], [-8.1, -4.84, 42.28], [-8.32, -0.24, 41.66], [-4.85, -3.31, 41.05], [-9.24, -3.82, 40.42], [-8.22, -1.75, 39.8], [-5.98, -2.28, 39.19], [-9.12, -5.33, 38.55], [-9.35, -0.76, 37.93], [-5.9, -3.79, 37.3], [-10.27, -4.34, 36.68], [-9.29, -2.26, 36.07], [-7.04, -2.77, 35.45], [-6.02, -0.7, 34.82], [-10.42, -1.3, 34.17], [-6.84, -4.39, 33.66], [-7.06, 0.32, 32.94], [-10.26, -2.72, 32.13], [-7.92, -3.38, 31.8], [-6.83, -1.32, 31.19], [-11.6, -1.55, 30.38], [-7.72, -4.79, 29.85], [-8.13, -0.72, 29.36], [-15.24, -8.41, 52.4], [-5.08, 0.92, 53.18], [-4.59, 2.77, 51.84], [-2.16, 2.86, 51.53], [-5.18, -0.18, 51.1], [-2.94, -0.75, 50.37], [-1.84, 1.29, 49.75], [-6.23, 0.76, 49.12], [-5.23, 2.87, 48.52], [-2.97, 2.29, 47.88], [-16.93, -5.89, 47.25], [-3.89, -1.29, 46.63], [-2.91, 0.79, 46.02], [-0.66, 0.28, 45.4], [-6.27, 2.34, 44.77], [-4.03, 1.81, 44.16], [-3.03, 3.91, 43.53], [-4.92, -1.81, 42.91], [-3.95, 0.31, 42.28], [-1.69, -0.24, 41.66], [-15.63, -8.45, 41.05], [-5.1, 1.33, 40.42], [-4.08, 3.39, 39.8], [-1.83, 2.86, 39.19], [-4.98, -0.19, 38.55], [-2.72, -0.76, 37.93], [-1.75, 1.36, 37.3], [-6.13, 0.81, 36.68], [-5.14, 2.89, 36.07], [-2.9, 2.38, 35.45], [-16.8, -5.85, 34.82], [-3.77, -1.25, 34.2], [-2.79, 0.85, 33.59], [-0.51, 0.33, 32.98], [-6.15, 2.48, 32.24], [-3.87, 1.85, 31.68], [-2.84, 3.91, 31.18], [-4.58, -1.59, 30.3], [-3.5, 0.49, 29.74], [-1.25, -0.08, 29.32]], "largest_force_eV_per_A": 0.048}, "notes_on_the_results": {"warnings": ["The joined cell has rearranged, moving an atom of Cu in CuBS₂ by 1.2 Å, and another search could end elsewhere."]}, "run_times": ["structure search with the learned potential PET-MAD and D3 (280 atoms): 753 s on 16 vCPUs (AMD EPYC).", "r²SCAN+rVV10 potentials and edges of a bulk crystal in our DFT code, 2 runs (8 atoms): 5 to 7 s each on 16 vCPUs (AMD EPYC).", "HSE06 band edges of a bulk crystal in our DFT code, 2 runs (8 atoms): 9 to 10 s each on 16 vCPUs (AMD EPYC).", "r²SCAN+rVV10 relaxation of a slab in our DFT code, 3 runs (280 atoms): 713 to 945 s each on 60 vCPUs (Intel Xeon).", "r²SCAN+rVV10 single point of a slab in our DFT code, 3 runs (280 atoms): 269 to 374 s each on 60 vCPUs (Intel Xeon).", "r²SCAN+rVV10 relaxation of a slab in our DFT code, 4 runs (120 to 160 atoms): 297 to 612 s each on 16 vCPUs (Intel Xeon).", "r²SCAN+rVV10 single point of a slab in our DFT code, 4 runs (120 to 160 atoms): 139 to 253 s each on 16 vCPUs (AMD EPYC, Intel Xeon)."]}